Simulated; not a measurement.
{"property": "wetting of a surface by a metal: the energies of its first pseudomorphic layers", "metal": "Al", "substrate": "Ag(100)", "series": ["Whole layers on Ag(100), by the metal", "Whole layers of Al, by the substrate"], "slab": "The slab was cut from the bulk crystal, and its lowest 2 atoms are held. Its cell has 9 atoms.", "method": "Plane-wave PAW DFT, with a dipole correction, a 17×17 k-mesh and 0.15 eV of Gaussian smearing, from which the energies are extrapolated to none. r²SCAN+rVV10 (cutoff 450 eV) chose the structures. PBEsol (420 eV), rev-vdW-DF2 (420 eV) and RPBE (420 eV) relaxed those again wherever they give a value, with no wider search. Each of these has its own lattice constant. In the DFT code each final energy had a search for lower electronic states with collinear spins, which doesn't try every magnetic order. There is no spin–orbit, zero-point or thermal term, and no vibrations were calculated. The free atom is in each method's lowest state, which needn't be the real atom's.", "search": "Each layer has one atom in the face's smallest cell. It was relaxed from each deep hollow of the best stack so far. Each method then relaxed the best again from a shifted start with no symmetry, while the other places may be saddles. The buried layer began as the first, with its atom and the substrate's top one swapped. The face's smallest cell allows nothing with a longer period, such as a slightly denser or looser layer, a dislocation, a ripple, or an alloy or antiferromagnetic order within a layer, any of which could lie lower. The clean face is unreconstructed too, which favours wetting where the real one reconstructs.", "definitions": "A layer's energy is the best stack's with it less the best without it, for each atom, over the unstrained bulk metal. If the first is negative, a whole layer is lower than large islands on this bare surface, so the metal wets it in equilibrium. If it's positive, this pseudomorphic layer alone doesn't wet.", "known_errors": "This method missed our own mark against measurements. In r²SCAN+rVV10 the first layer's sign gave the observed growth in 29 of 35 pairs, and wrongly said 'wets' in 1 and 'does not wet' in 5, while guessing that metals alone are wetted gets 29. Most of the latter misses are cobalt's. Real growth needn't be in equilibrium, and no nitride or carbide was among those pairs. On twelve of their own faces, metals' layers, which should be zero, were within 0.04 eV of it (about 1% of their cohesive energies). The smallest cell can hold a layer that isn't stable. Growing a stack layer by layer can miss a lower one. ", "layers'_energies_over_the_bulk_metal_eV": {"layer 1": {"r²SCAN+rVV10": 0.13, "PBEsol": 0.04, "rev-vdW-DF2": 0.05, "RPBE": 0.24}, "layer 2": {"r²SCAN+rVV10": -0.17, "PBEsol": -0.17, "rev-vdW-DF2": -0.15, "RPBE": -0.12}, "layer 3": {"r²SCAN+rVV10": 0.06, "PBEsol": 0.05, "rev-vdW-DF2": 0.06, "RPBE": 0.05}}, "agreement_on_the_sign": {"layer 1": "too close to tell, as a value is within 0.04 eV of zero", "layer 2": "all 4 methods agree", "layer 3": "all 4 methods agree"}, "first_layer's_change_of_the_surface_energy_J_per_m2": {"r²SCAN+rVV10": 0.24, "PBEsol": 0.08, "rev-vdW-DF2": 0.09, "RPBE": 0.43}, "first_layer's_binding_against_free_atoms_eV": {"r²SCAN+rVV10": 3.61, "PBEsol": 3.77, "rev-vdW-DF2": 3.3, "RPBE": 2.92}, "first_layer_buried_under_the_substrate's_top_layer_over_lying_on_it_eV": {"r²SCAN+rVV10": -0.28, "PBEsol": -0.35, "rev-vdW-DF2": -0.27, "RPBE": -0.42}, "free_atom's_unpaired_electrons": {"r²SCAN+rVV10": 1.0, "PBEsol": 1.0, "rev-vdW-DF2": 1.0, "RPBE": 1.0}, "bulk_metal_cohesive_energy_eV": {"r²SCAN+rVV10": 3.74, "PBEsol": 3.81, "rev-vdW-DF2": 3.35, "RPBE": 3.16}, "in_r²SCAN+rVV10": {"surface_cell_ang": [[2.883, 0.0], [0.0, 2.883]], "bulk_metal": "fcc, with a = 3.990 Å", "principal_strains_of_the_layers_percent": {"against its own fcc (100)": [2.2, 2.2]}, "clean_slab": {"work_function_eV": 4.29}, "with 1 layer": {"neighbours_beneath_from_the_first_layer_up": ["4 Ag at 2.83 Å, and straight above Ag at a depth of 4.04 Å"], "bader_charges_from_the_first_layer_up_e": [0.39], "Hirshfeld_moments_from_the_first_layer_up_muB": [0.0], "work_function_eV": 4.66, "atoms_ang": ["Ag 0.000 0.000 2.000", "Ag 1.441 1.441 4.038", "Ag 0.000 0.000 6.085", "Ag 1.441 1.441 8.131", "Ag 0.000 0.000 10.174", "Ag 1.441 1.441 12.216", "Ag 0.000 0.000 14.257", "Ag 1.441 1.441 16.298", "Ag 0.000 0.000 18.373", "Al 1.441 1.441 20.339"]}, "with 2 layers": {"neighbours_beneath_from_the_first_layer_up": ["4 Ag at 2.79 Å, and straight above Ag at a depth of 4.00 Å", "4 Al at 2.86 Å, and straight above Ag at a depth of 3.91 Å"], "bader_charges_from_the_first_layer_up_e": [0.41, 0.05], "Hirshfeld_moments_from_the_first_layer_up_muB": [0.0, 0.0], "work_function_eV": 4.54, "atoms_ang": ["Ag 0.000 0.000 2.000", "Ag 1.441 1.441 4.038", "Ag 0.003 0.003 6.084", "Ag 1.448 1.448 8.131", "Ag 0.009 0.009 10.172", "Ag 1.453 1.453 12.212", "Ag 0.013 0.013 14.251", "Ag 1.456 1.456 16.287", "Ag 0.015 0.015 18.374", "Al 1.457 1.457 20.284", "Al 2.898 2.898 22.288"]}, "with 3 layers": {"neighbours_beneath_from_the_first_layer_up": ["4 Ag at 2.80 Å, and straight above Ag at a depth of 4.00 Å", "4 Al at 2.82 Å, and straight above Ag at a depth of 3.87 Å", "4 Al at 2.83 Å, and straight above Al at a depth of 3.92 Å"], "bader_charges_from_the_first_layer_up_e": [0.36, 0.07, -0.01], "Hirshfeld_moments_from_the_first_layer_up_muB": [0.0, 0.0, 0.0], "work_function_eV": 4.5, "atoms_ang": ["Ag 0.000 0.000 2.000", "Ag 1.441 1.441 4.038", "Ag 0.002 0.002 6.086", "Ag 1.446 1.446 8.133", "Ag 0.007 0.007 10.176", "Ag 1.450 1.450 12.217", "Ag 0.010 0.010 14.257", "Ag 1.452 1.452 16.294", "Ag 0.011 0.011 18.379", "Al 1.453 1.453 20.299", "Al 2.894 2.894 22.246", "Al 4.336 4.336 24.214"]}, "with the buried layer": {"top_atoms_ang": ["Ag 0.000 0.000 14.238", "Ag 1.441 1.441 16.320", "Al 0.000 0.000 18.154", "Ag 1.441 1.441 19.943"]}}, "run_times": ["r²SCAN+rVV10 relaxation of a bulk metal in the DFT code, 2 runs (1 atoms): 7 to 8 s each on 8 vCPUs (AMD EPYC).", "r²SCAN+rVV10 relaxation of a clean slab (9 atoms): 79 s on 16 vCPUs (AMD EPYC).", "r²SCAN+rVV10 relaxation of whole layers, with the search for lower states, in the DFT code, 4 runs (10 to 12 atoms): 87 to 265 s each on 8 vCPUs (AMD EPYC).", "r²SCAN+rVV10 relaxation of whole layers from a shifted start, with no symmetry, in the DFT code, 8 runs (10 to 12 atoms): 55 to 138 s each on 8 vCPUs (AMD EPYC).", "PBEsol relaxation of a bulk metal in the DFT code, 2 runs (1 atoms): 5 to 8 s each on 8 vCPUs (AMD EPYC).", "PBEsol relaxation of a clean slab (9 atoms): 8 s on 16 vCPUs (AMD EPYC).", "PBEsol relaxation of whole layers, with the search for lower states, in the DFT code, 4 runs (10 to 12 atoms): 51 to 97 s each on 8 vCPUs (AMD EPYC).", "PBEsol relaxation of whole layers from a shifted start, with no symmetry, in the DFT code, 4 runs (10 to 12 atoms): 46 to 66 s each on 8 vCPUs (AMD EPYC, Intel Xeon).", "rev-vdW-DF2 relaxation of a bulk metal in the DFT code, 2 runs (1 atoms): 6 s each on 8 vCPUs (AMD EPYC).", "rev-vdW-DF2 relaxation of a clean slab (9 atoms): 9 s on 16 vCPUs (AMD EPYC).", "rev-vdW-DF2 relaxation of whole layers, with the search for lower states, in the DFT code, 4 runs (10 to 12 atoms): 53 to 104 s each on 8 vCPUs (AMD EPYC).", "rev-vdW-DF2 relaxation of whole layers from a shifted start, with no symmetry, in the DFT code, 4 runs (10 to 12 atoms): 39 to 60 s each on 8 vCPUs (AMD EPYC).", "RPBE relaxation of a bulk metal in the DFT code, 2 runs (1 atoms): 6 to 8 s each on 8 vCPUs (AMD EPYC).", "RPBE relaxation of a clean slab (9 atoms): 9 s on 16 vCPUs (AMD EPYC).", "RPBE relaxation of whole layers, with the search for lower states, in the DFT code, 4 runs (10 to 12 atoms): 56 to 85 s each on 8 vCPUs (AMD EPYC).", "RPBE relaxation of whole layers from a shifted start, with no symmetry, in the DFT code, 4 runs (10 to 12 atoms): 35 to 43 s each on 8 vCPUs (AMD EPYC).", "r²SCAN+rVV10 single point of a clean slab, with the search for lower states, in the DFT code (9 atoms): 64 s on 16 vCPUs (AMD EPYC).", "r²SCAN+rVV10 states of a free atom in the DFT code (1 atoms): 222 s on 8 vCPUs (AMD EPYC).", "PBEsol single point of a clean slab, with the search for lower states, in the DFT code (9 atoms): 35 s on 16 vCPUs (AMD EPYC).", "PBEsol states of a free atom in the DFT code (1 atoms): 65 s on 8 vCPUs (AMD EPYC).", "rev-vdW-DF2 single point of a clean slab, with the search for lower states, in the DFT code (9 atoms): 39 s on 16 vCPUs (AMD EPYC).", "rev-vdW-DF2 states of a free atom in the DFT code (1 atoms): 147 s on 8 vCPUs (AMD EPYC).", "RPBE single point of a clean slab, with the search for lower states, in the DFT code (9 atoms): 39 s on 16 vCPUs (AMD EPYC).", "RPBE states of a free atom in the DFT code (1 atoms): 41 s on 8 vCPUs (AMD EPYC)."]}